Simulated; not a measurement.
{"formula": "Zr2N", "space_group": "P4_2/mnm", "property": "plasma frequency and Fermi velocity", "method": {"name": "r²SCAN", "program": "The DFT code and BoltzTraP2 26.3.1", "known_error": "In our tests on 28 metals, its plasma frequencies missed the measured ones by 13% in the median and were mostly too high, most of all in the magnets Fe and FeSn, at 1.7 and 2.6 times the measured."}, "notes": ["BoltzTraP2 interpolated the bands from 350 irreducible k-points. The sums over the Fermi surface are at 300 K, without spin–orbit coupling. The plasma frequency is Drude's, unscreened. All electrons are taken to have one mean free path λ, which isn't calculated. Correlations that make electrons heavier are left out."], "structure": {"cell": {"a": 5.415, "c": 3.302}, "sites": [["Zr", "4f", 0.2964, 0.2964, 0], ["N", "2a", 0, 0, 0]], "relaxed_in": "r²SCAN", "starting_structure": "a guess, made by putting other elements into another crystal's structure, and relaxing or resizing it with learned potentials"}, "values": {"plasma_frequency_eV": 3.97, "rms_fermi_velocity_1e5_m_per_s": 4.8, "resistivity_times_mean_free_path_1e-16_ohm_m2": 15.3, "lowest_plasma_frequency_eV": 3.1, "highest_plasma_frequency_eV": 5.31, "resistivity_times_mean_free_path_along_best_axis_1e-16_ohm_m2": 8.72, "resistivity_times_mean_free_path_along_worst_axis_1e-16_ohm_m2": 24.6}, "ground_state": {"method": "r²SCAN", "program": "dft", "energy_above_hull_meV_per_atom": 0, "magnetic_order": "none"}, "notes_on_the_results": {"notes": ["The plasma frequency is 3.10 eV in the ab plane and 5.31 along c, with a root mean square of 3.97.", "The resistivity times λ is 24.6 × 10⁻¹⁶ Ω m² in the ab plane and 8.72 along c, with a harmonic mean of 15.3.", "The remaining notes are on the crystal's structure and ground state.", "The crystal's relaxation began in space group Pnnm with 6 atoms in the primitive cell, and ended within 0.03 Å of the higher symmetry of space group P4_2/mnm."]}, "run_times": {"this_property": ["r²SCAN single point with band energies, 2 runs (6 atoms, 450 k-points): 11 s (bands at 141 k-points) and 14 s (bands at 320 k-points) on 4 vCPUs (AMD EPYC).", "r²SCAN single point with band energies (6 atoms, 450 k-points, bands at 350 k-points): 5 s on 16 vCPUs (AMD EPYC).", "BoltzTraP2, band interpolation and Boltzmann transport, 2 runs (6 atoms, 6 bands): 4 s (141 irreducible k-points) and 4 s (350 irreducible k-points) on 4 vCPUs (Intel Xeon).", "Together these used 3.5 vCPU-minutes."]}}